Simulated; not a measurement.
{"reaction": "IrF6 + AlH(CH3)2 → IrHF5 + Al(CH3)2F", "what": "Exchange of ligands in the gas: F on Ir changes places with H on the Al of AlH(CH3)2.", "about": "One reaction of two uncharged molecules in the gas. The first is a precursor for atomic layer or chemical vapour deposition, a fragment of one or the product of its earlier exchanges, and the other a co-reactant, etchant, by-product or radical that it may meet. Such reactions run where doses overlap, and are only analogues of those on a surface. The reaction was listed by rule, so the same pair may react faster in another way, and its molecules may never have been made. Each is taken as a monomer, though some, such as BH3 and many of Al's, dimerise. Formulas show which atoms are joined, and no multiple bonds.", "method": {"program": "PySCF 2.15.1, in Gaussian basis sets with density fitting. Elements beyond Kr have scalar-relativistic core potentials, and lighter ones no relativity.", "search": "The learned potential OrbMol-v2 searched each molecule's shapes, conformers and spins. It sought the path from random guesses with the bonds half made, and by drawing the free molecules together, and followed each saddle down on both sides. Isomers of one complex are taken to interconvert freely.", "structures": "The lowest few forms of each molecule and the lowest path's saddles were relaxed in ωB97X-D3(BJ), in def2-TZVP with def2-SVP on C and H. So were that path's intermediates, and the reactants' complex and the deepest one where the potential binds them by over 34 kJ/mol, in one whole spin. That functional also gave the harmonic vibrations (by finite differences), the dipoles, the Mayer bond orders and the Hirshfeld charges, whose free atoms are spherical, spin-restricted Hartree–Fock ones.", "energies": "Single points on those structures in def2-TZVPD, with no counterpoise correction. ωB97M-V is the main method, and each molecule has the spin that is lowest in it. Open shells are unrestricted, and so is a singlet saddle, pair's complex or molecule with a partly filled d shell, where ωB97X-D3(BJ) finds that lower. Those states were tested for stability only in that functional, from which the others start. The d⁰ molecules of Cr, Ru and Os were tested too, unless a doubt says otherwise, but are taken as open shells only where all four functionals prefer that by 8 kJ/mol or more, since exact exchange favours it. Other singlet molecules are restricted and untested. r²SCAN has no exact exchange, and usually puts barriers too low. Spin–orbit coupling is left out, but for the levels of free O, OH and halogen atoms, which are from separate first-order PBE0 runs in our DFT code.", "CCSD(T)": "On restricted Hartree–Fock orbitals with a frozen core, in def2-TZVPP, plus MP2's change on going to def2-QZVPP. It isn't extrapolated to a complete basis. Transition metals' outer s and p shells, and the d shells of Ga to Br and In to I, are correlated in these valence bases with no counterpoise correction, which overbinds their saddles and complexes (by up to 26 kJ/mol, or 39%, in a few tests in MP2).", "thermal_terms": "Ideal gases at 1 bar, of rigid rotors with unscaled harmonic vibrations, each in one conformer. The entropy of modes under about 100 cm⁻¹ is damped by Grimme's formula. All the methods share these terms."}, "known_errors": ["Against measurements on small molecules, ωB97M-V missed three of our five marks. Its reaction enthalpies are off by 7 kJ/mol on average (8%) in 27 cases with no transition metal, which passed, and by 20 (24%) in 14 with one, which missed. Its 16 rates of abstraction are off threefold on average, which passed. Its 12 other rates are off twentyfold, and their changes between like cases by 106%, which missed. The worst are its only two of transition metals: Ti(NMe2)4 with NH3 is ten million times too slow, for no known reason, and Fe(CO)4 with H2, which changes spin, 20,000 times too fast. Its 20 activation energies are off by 7 kJ/mol (42%), which missed. In that order CCSD(T), which lacks that Ti case, is off by 6%, 16%, elevenfold, eightfold and 21%. Four more cases have no calculated rate. Nearly all the rates are of silanes and germanes, and none is of Mo, W, Ru, Rh or Ir, nor of an exchange between centres, a silylation, an addition to an oxo or a transfer of O.", "In 47 random cases with a rate, most of them small, a separate search from other random starts gave one over ten times higher in 1 (2%), by 300,000 times, and over ten times lower in 2.", "DFT refines only the potential's lowest saddle for a stage, unless that fails. "], "molecules": {"IrF6": {"spin": "quartet", "reacting_bonds": ["Ir–F 1.83 Å, order 0.96"], "charges_e": ["Ir +0.87"], "dipole_D": 0.0, "symmetry_number": 24}, "AlH(CH3)2": {"spin": "singlet", "reacting_bonds": ["Al–H 1.59 Å, order 0.94"], "charges_e": ["Al +0.55"], "dipole_D": 0.75, "symmetry_number": 2}, "IrHF5": {"spin": "quartet", "reacting_bonds": ["Ir–H 1.59 Å, order 0.88"], "charges_e": ["Ir +0.77"], "dipole_D": 2.1, "symmetry_number": 4}, "Al(CH3)2F": {"spin": "singlet", "reacting_bonds": ["Al–F 1.67 Å, order 1.06"], "charges_e": ["Al +0.65"], "dipole_D": 1.97, "symmetry_number": 2}}, "reaction_enthalpy_at_298_K_kJ_mol": {"ωB97M-V": -212.1, "PW6B95-D3(BJ)": -207.5, "PBE0-D3(BJ)": -202.9, "r²SCAN-D4": -192.0, "CCSD(T)": -219.2, "range": "27.2 kJ/mol, 13% of their mean size", "signs": "agree"}, "of_which_zero_point_kJ_mol": 2.7, "reaction_entropy_at_298_K_J_mol_K": 35.7, "ωB97M-V_reaction_free_energy_at_1_bar_kJ_mol": {"100 °C": -225.1, "200 °C": -228.1, "300 °C": -231.0, "400 °C": -233.7}, "paths": [{"whole_spin": "quartet", "tries": 240, "path": "None was found, which doesn't show that the reaction is slow.", "lowest_complexes_found": [{"what": "the products' complex", "enthalpy_over_the_free_reactants_at_298_K_kJ_mol": {"ωB97M-V": -528.8, "PW6B95-D3(BJ)": -507.7, "PBE0-D3(BJ)": -483.7, "r²SCAN-D4": -452.4, "range": "76.4 kJ/mol, 15% of their mean size", "signs": "agree"}, "entropy_at_298_K_J_mol_K": -123.4, "parting": ["Ir–F 3.97 Å, order 0.00", "Al–H 4.32 Å, order 0.00"], "forming": ["Ir–H 1.54 Å, order 0.94", "Al–F 1.66 Å, order 1.10"], "other_bonds_between_the_two": ["F–Al 1.92 Å, order 0.48", "F–Al 1.78 Å, order 0.70"], "charge_on_the_first_reactants_atoms_e": -0.5, "spin_on_them": 2.04}, {"what": "the reactants' complex", "enthalpy_over_the_free_reactants_at_298_K_kJ_mol": {"ωB97M-V": -254.8, "PW6B95-D3(BJ)": -240.6, "PBE0-D3(BJ)": -218.7, "r²SCAN-D4": -195.1, "range": "59.7 kJ/mol, 26% of their mean size", "signs": "agree"}, "entropy_at_298_K_J_mol_K": -133.3, "parting": ["Ir–F 2.01 Å, order 0.44", "Al–H 1.58 Å, order 0.95"], "forming": ["Ir–H 3.89 Å, order 0.00", "Al–F 1.88 Å, order 0.54"], "other_bonds_between_the_two": ["F–Al 1.92 Å, order 0.48"], "charge_on_the_first_reactants_atoms_e": -0.21, "spin_on_them": 2.01}]}], "doubts": ["An open 5d shell has strong spin–orbit coupling, which is left out, and can move these energies by tens of kJ/mol."], "notes_on_the_results": {"doubts": ["At 100 °C and 1 bar a complex's free energy in ωB97M-V is 257 kJ/mol under both the free reactants' and the products'. So once collisions have cooled it the pair can be held there."]}, "run_times": ["search over shapes, conformers and spins, with the learned potential OrbMol-v2, 4 runs (7 to 10 atoms): 15 to 36 s each on 4 vCPUs (AMD EPYC, Intel Xeon).", "ωB97X-D3(BJ) relaxations and vibrations, and single points in four functionals, in PySCF, 2 runs (7 atoms): 3,245 to 5,098 s each on 16 vCPUs (AMD EPYC).", "ωB97X-D3(BJ) relaxations and vibrations, and single points in four functionals, in PySCF, 2 runs (10 atoms): 106 to 127 s each on 4 vCPUs (AMD EPYC).", "search for a reaction's path, with the learned potential OrbMol-v2, 2 runs (17 atoms): 648 to 981 s each on 16 vCPUs (AMD EPYC).", "ωB97X-D3(BJ) relaxation of a complex, its vibrations, and single points in four functionals, in PySCF, 2 runs (17 atoms): 2,366 to 3,089 s each on 16 vCPUs (AMD EPYC).", "CCSD(T) in a triple-zeta basis, and MP2 in that and a quadruple-zeta one, in PySCF, 2 runs (7 atoms): 3,029 to 3,116 s each on 16 vCPUs (AMD EPYC).", "CCSD(T) in a triple-zeta basis, and MP2 in that and a quadruple-zeta one, in PySCF (10 atoms): 158 s on 4 vCPUs (AMD EPYC).", "CCSD(T) in a triple-zeta basis, and MP2 in that and a quadruple-zeta one, in PySCF (10 atoms): 176 s on 8 vCPUs (AMD EPYC)."]}